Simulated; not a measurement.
{"series": "Wet etching by F⁻, with 6 further water molecules: Si(OH)₃ bound to N", "what_changes": "the group that leaves", "about": "These values are gathered from the members' own records, and the series may have further members that aren't given here. A pair of members is compared in the methods that have both. The methods disagree on it if two put it in opposite orders, each by more than any stated margin, and it's otherwise too close to tell if one is within that margin. Signs are counted likewise. A percentage is null where the mean size is within the margin. Agreement between methods doesn't show that they're right.", "quantities": [{"quantity": "the free-energy barrier at 25 °C, in kJ/mol, as the largest rise from the separate reactants, their complex or an intermediate", "methods_and_checks": ["Each cluster is a free molecule, whose name gives the bond that breaks after a dash, or as atoms 1 and 2 of its SMILES, and one step's rate isn't a film's etch rate. The functionals' values are def2-TZVPD single points by PySCF 2.15.1, in SMD water unless another continuum is named, on B3LYP-D4's structures, which a learned potential proposed, and with B3LYP-D4's vibrations. Any CCSD(T) is Psi4 1.11's DLPNO, with MP2's correction to the basis limit and ωB97M-V's solvation. The separate reactants are the cluster alone, and the etchant with its waters, each at 1 mol/L but for water, which is pure. Every method's barrier is along the path whose top is the lowest found by ωB97M-V, though it may start from a minimum beside that path, and every method's highest free energy is on that same path, which needn't be the lowest by the other methods. These calculations missed their check against measurements. ωB97M-V's barriers are 13 kJ/mol (17%) off on average for molecules in water, and order 49 of 53 clearly different pairs rightly, but its differences are about as far off as the measured ones are large. Against films' etch rates it's 27 kJ/mol (30%) off for Si, Ge and their compounds, and 44 (54%) too low for metals' oxides. It orders only 24 of 35 clear pairs of films rightly, and wrongly makes nitride faster than silica in dilute HF, and Ge slower than Si in H₂O₂."], "members": [{"member": "Si(OH)₃–NH₂", "note": "Associative.", "ωB97M-V": 56.0, "PBE0-D3(BJ)": 51.5, "r²SCAN-D4": 41.9, "LC-ωPBE-D3(BJ)": 59.8, "ωB97M-V in C-PCM": 50.7}, {"member": "Si(OH)₃–NHSiH₃", "note": "Associative.", "ωB97M-V": 66.9, "PBE0-D3(BJ)": 57.0, "r²SCAN-D4": 48.0, "LC-ωPBE-D3(BJ)": 68.7, "ωB97M-V in C-PCM": 54.7}], "agreement": {"margin": 4.0, "all methods": {"on_each_member's_sign": {"agree": 2, "disagree": 0}, "on_each_pair's_order": {"agree": 0, "disagree": 0, "too_close_to_tell": 1}}, "PBE0-D3(BJ) against ωB97M-V": {"on_each_member's_sign": {"agree": 2, "disagree": 0}, "on_each_pair's_order": {"agree": 1, "disagree": 0}, "mean_difference": -7.2, "mean_absolute_difference_as_percent_of_the_mean_size": 11.7, "mean_absolute_difference_in_changes_between_members_as_percent_of_their_mean_size": 49.5}, "r²SCAN-D4 against ωB97M-V": {"on_each_member's_sign": {"agree": 2, "disagree": 0}, "on_each_pair's_order": {"agree": 1, "disagree": 0}, "mean_difference": -16.5, "mean_absolute_difference_as_percent_of_the_mean_size": 26.9, "mean_absolute_difference_in_changes_between_members_as_percent_of_their_mean_size": 44.0}, "LC-ωPBE-D3(BJ) against ωB97M-V": {"on_each_member's_sign": {"agree": 2, "disagree": 0}, "on_each_pair's_order": {"agree": 1, "disagree": 0}, "mean_difference": 2.8, "mean_absolute_difference_as_percent_of_the_mean_size": 4.6, "mean_absolute_difference_in_changes_between_members_as_percent_of_their_mean_size": 18.3}, "ωB97M-V in C-PCM against ωB97M-V": {"on_each_member's_sign": {"agree": 2, "disagree": 0}, "on_each_pair's_order": {"agree": 0, "disagree": 0, "too_close_to_tell": 1}, "mean_difference": -8.75, "mean_absolute_difference_as_percent_of_the_mean_size": 14.2, "mean_absolute_difference_in_changes_between_members_as_percent_of_their_mean_size": 63.3}}}, {"quantity": "the path's highest free energy above the separate reactants at 25 °C, in kJ/mol", "methods_and_checks": ["Each cluster is a free molecule, whose name gives the bond that breaks after a dash, or as atoms 1 and 2 of its SMILES, and one step's rate isn't a film's etch rate. The functionals' values are def2-TZVPD single points by PySCF 2.15.1, in SMD water unless another continuum is named, on B3LYP-D4's structures, which a learned potential proposed, and with B3LYP-D4's vibrations. Any CCSD(T) is Psi4 1.11's DLPNO, with MP2's correction to the basis limit and ωB97M-V's solvation. The separate reactants are the cluster alone, and the etchant with its waters, each at 1 mol/L but for water, which is pure. Every method's barrier is along the path whose top is the lowest found by ωB97M-V, though it may start from a minimum beside that path, and every method's highest free energy is on that same path, which needn't be the lowest by the other methods. These calculations missed their check against measurements. ωB97M-V's barriers are 13 kJ/mol (17%) off on average for molecules in water, and order 49 of 53 clearly different pairs rightly, but its differences are about as far off as the measured ones are large. Against films' etch rates it's 27 kJ/mol (30%) off for Si, Ge and their compounds, and 44 (54%) too low for metals' oxides. It orders only 24 of 35 clear pairs of films rightly, and wrongly makes nitride faster than silica in dilute HF, and Ge slower than Si in H₂O₂."], "members": [{"member": "Si(OH)₃–NH₂", "ωB97M-V": 56.0, "PBE0-D3(BJ)": 51.5, "r²SCAN-D4": 41.9, "LC-ωPBE-D3(BJ)": 59.8, "ωB97M-V in C-PCM": 50.7}, {"member": "Si(OH)₃–NHSiH₃", "ωB97M-V": 66.9, "PBE0-D3(BJ)": 57.0, "r²SCAN-D4": 48.0, "LC-ωPBE-D3(BJ)": 68.7, "ωB97M-V in C-PCM": 54.7}], "agreement": {"margin": 4.0, "all methods": {"on_each_member's_sign": {"agree": 2, "disagree": 0}, "on_each_pair's_order": {"agree": 0, "disagree": 0, "too_close_to_tell": 1}}, "PBE0-D3(BJ) against ωB97M-V": {"on_each_member's_sign": {"agree": 2, "disagree": 0}, "on_each_pair's_order": {"agree": 1, "disagree": 0}, "mean_difference": -7.2, "mean_absolute_difference_as_percent_of_the_mean_size": 11.7, "mean_absolute_difference_in_changes_between_members_as_percent_of_their_mean_size": 49.5}, "r²SCAN-D4 against ωB97M-V": {"on_each_member's_sign": {"agree": 2, "disagree": 0}, "on_each_pair's_order": {"agree": 1, "disagree": 0}, "mean_difference": -16.5, "mean_absolute_difference_as_percent_of_the_mean_size": 26.9, "mean_absolute_difference_in_changes_between_members_as_percent_of_their_mean_size": 44.0}, "LC-ωPBE-D3(BJ) against ωB97M-V": {"on_each_member's_sign": {"agree": 2, "disagree": 0}, "on_each_pair's_order": {"agree": 1, "disagree": 0}, "mean_difference": 2.8, "mean_absolute_difference_as_percent_of_the_mean_size": 4.6, "mean_absolute_difference_in_changes_between_members_as_percent_of_their_mean_size": 18.3}, "ωB97M-V in C-PCM against ωB97M-V": {"on_each_member's_sign": {"agree": 2, "disagree": 0}, "on_each_pair's_order": {"agree": 0, "disagree": 0, "too_close_to_tell": 1}, "mean_difference": -8.75, "mean_absolute_difference_as_percent_of_the_mean_size": 14.2, "mean_absolute_difference_in_changes_between_members_as_percent_of_their_mean_size": 63.3}}}]}